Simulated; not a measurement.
{"formula": "FrPtTeO6", "space_group": "P312", "property": "magnetic ground state among collinear orders", "method": {"name": "r²SCAN", "program": "dft", "known_error": "On oxides and halides that come out as metals without a U in our tests, it told rightly whether a magnet has a net moment or is an antiferromagnet in 25 of 44, and gave moments to 32 of 38 that have no magnetic order."}, "notes": ["The moments are spins alone, and a site's is that within a sphere whose radius is about 0.4 of its atom's shortest bond.", "The values with spin–orbit coupling rest on a further run, with no atom moved and the spins started along c. All the others leave it out.", "Nearly all the compounds of Fr from which the hull is built are copies of like elements' compounds, so a missing competing phase is likelier than usual.", "The ground state's two gaps alone don't show whether spin–orbit coupling has inverted the bands.", "Without a U, r²SCAN can turn an insulating oxide or halide with moments into a metal.", "r²SCAN can give a metal moments that are too large, or that the real one lacks, and can choose the wrong order."], "caution": "Some of these results are doubtful; see the notes after them.", "values": {"magnetic_order": "ferromagnetic", "kind_of_order_is_decided_in_this_method": false, "net_moment_μB_per_formula_unit": 1.0, "magnetisation_T": 0.07, "site_moments_μB": {"Pt": 0.3, "O": [0.19, 0.06, 0.03]}, "spin_polarisation_at_fermi_level_percent": -99, "whole_band_gap_of_the_insulating_spin_eV": 2.69, "with_spin_orbit": {"sizes_of_spin_moments_μB": {"Pt": 0.29, "O": {"from": 0.03, "to": 0.17}}, "net_spin_moment_μB_per_formula_unit": 0.94}, "without_it_on_the_same_k_points": {"sizes_of_spin_moments_μB": {"Pt": 0.3, "O": {"from": 0.03, "to": 0.19}}, "net_spin_moment_μB_per_formula_unit": 1.0}, "list_of_orders": [{"order": "parallel spins", "energy_meV_per_magnetic_atom": 0}, {"order": "spins opposed in none of the Pt–Pt pairs at 5.19 Å and all at 7.03 Å", "energy_meV_per_magnetic_atom": 0.0}, {"order": "spins opposed in half of the Pt–Pt pairs at 5.19 Å and none at 7.03 Å", "energy_meV_per_magnetic_atom": 0.2}, {"order": "spins opposed in all of the Pt–Pt pairs at 5.19 Å and all at 7.03 Å", "energy_meV_per_magnetic_atom": 9.0}]}, "structure": {"cell": {"a": 5.222, "c": 7.026}, "sites": [["Fr", "1a", 0, 0, 0], ["Pt", "1d", "1/3", "2/3", 0.5], ["Te", "1f", "2/3", "1/3", 0.5], ["O", "6l", 0.3796, 0.0046, 0.6552]], "relaxed_in": "r²SCAN", "starting_structure": "a guess, made by putting other elements into another crystal's structure, with its cell estimated from like compounds, by learned potentials and a fit to DFT's volumes"}, "ground_state": {"method": "r²SCAN", "program": "dft", "energy_above_hull_meV_per_atom": 6}, "notes_on_the_results": {"notes": ["By their coarse meshes of k-points, the list's energies can be several meV off.", "The polarisation is averaged over about 0.1 eV, and is negative since it favours the minority spin.", "The magnetic order is undecided, since the lowest states are too close to rank with confidence. One of them has opposed spins and no net moment, and the values are for another.", "This is the lowest state found from 13 collinear starts. The list's distances and energies, per Pt, are from rougher runs with fewer k-points, on one structure close to the final one. With the two compared states relaxed and with the full k-points, the best other state lies within 0.1 meV per Pt of it. The list leaves out further states, from +9.2 up.", "Parallel spins gain 12.7 meV per Pt on leaving the crystal's symmetry, under which the electrons share a degenerate level's orbitals equally. That comes from filling some of those orbitals rather than others, together with the distortion, and mostly from the filling if the atoms hardly move.", "A distortion to a lower symmetry strains the crystal by up to 1.9% and shifts atoms by up to 0.04 Å, which is averaged out in the structure that is given. Before that averaging, Pt has 6 O (2 at 1.95, 2 at 2.00 and 2 at 2.01 Å).", "It is a half-metal, with its gap in the majority spin."]}}